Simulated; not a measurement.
{"series": "Adsorption of compounds of W on bare Cu₂O(111)", "what_changes": "the ligands", "about": "These values are gathered from the members' own records, and the series may have further members that aren't given here. A pair of members is compared in the methods that have both. The methods disagree on it if two put it in opposite orders, each by more than any stated margin, and it's otherwise too close to tell if one is within that margin. Signs are counted likewise. A percentage is null where the mean size is within the margin. Agreement between methods doesn't show that they're right.", "quantities": [{"quantity": "adsorption energy, in eV", "methods_and_checks": ["Plane-wave PAW DFT, with one adsorbate in a periodic slab's cell. A learned potential proposed the poses, r²SCAN+rVV10 relaxed the best, and the other functionals took its lowest structure, which they relaxed again on metals and left as it was elsewhere, so another form may be lower in them. Each value is for the lowest structure found in which the adsorbate stays whole, counted from the clean slab and the free adsorbate, and is negative for binding. A member that reacted in every start, or in effect in its lowest structure, is missing. Reactions weren't searched for and no barrier was calculated, so a member with no remark on a lower product may be only metastable too. Members can also differ in their cell, as each one's coverage shows, and unlike surfaces in their slab's thickness and in how fully they're ended."], "members": [{"member": "WCl5", "note": "0.8 per nm²; W bonded to the surface's O at 1.96 Å, with 1 W–Cl bond much stretched; counted from a metastable form of the clean slab; its class is unchecked against measurements; its own record has a doubt. ", "r²SCAN+rVV10": -4.1, "rev-vdW-DF2": -3.48, "RPBE-D3": -3.46, "HSE06-D3": -4.21}, {"member": "WF6", "note": "0.8 per nm²; W bonded to the surface's O at 1.92 Å; counted from another form of the clean slab, 0.11 eV below its first in r²SCAN+rVV10; its class is unchecked against measurements", "r²SCAN+rVV10": -1.4, "rev-vdW-DF2": -0.87, "RPBE-D3": -0.74, "HSE06-D3": -1.38, "ωB97M-V": -1.4}, {"member": "W(CO)6", "note": "0.8 per nm²; W bonded to the surface's Cu at 2.60 Å, with 1 Cu–O bond of the slab opened; counted from a metastable form of the clean slab; its class is unchecked against measurements", "r²SCAN+rVV10": -1.37, "rev-vdW-DF2": -1.04, "RPBE-D3": -0.83, "HSE06-D3": -1.54, "ωB97M-V": -1.34}, {"member": "W(NtBu)2(NMe2)2", "note": "0.8 per nm²; W bonded to the surface's O at 2.12 Å; counted from another form of the clean slab, 0.11 eV below its first in r²SCAN+rVV10; its class is unchecked against measurements", "r²SCAN+rVV10": -3.49, "rev-vdW-DF2": -2.84, "RPBE-D3": -3.6, "HSE06-D3": -3.73, "ωB97M-V": -3.75}], "agreement": {"margin": 0.05, "all methods": {"on_each_member's_sign": {"agree": 4, "disagree": 0}, "on_each_pair's_order": {"agree": 4, "disagree": 2}}, "rev-vdW-DF2 against r²SCAN+rVV10": {"on_each_member's_sign": {"agree": 4, "disagree": 0}, "on_each_pair's_order": {"agree": 5, "disagree": 0, "too_close_to_tell": 1}, "mean_difference": 0.532, "mean_absolute_difference_as_percent_of_the_mean_size": 20.6, "mean_absolute_difference_in_changes_between_members_as_percent_of_their_mean_size": 10.2}, "RPBE-D3 against r²SCAN+rVV10": {"on_each_member's_sign": {"agree": 4, "disagree": 0}, "on_each_pair's_order": {"agree": 4, "disagree": 1, "too_close_to_tell": 1}, "mean_difference": 0.432, "mean_absolute_difference_as_percent_of_the_mean_size": 18.8, "mean_absolute_difference_in_changes_between_members_as_percent_of_their_mean_size": 23.4}, "HSE06-D3 against r²SCAN+rVV10": {"on_each_member's_sign": {"agree": 4, "disagree": 0}, "on_each_pair's_order": {"agree": 5, "disagree": 0, "too_close_to_tell": 1}, "mean_difference": -0.125, "mean_absolute_difference_as_percent_of_the_mean_size": 5.2, "mean_absolute_difference_in_changes_between_members_as_percent_of_their_mean_size": 8.2}, "ωB97M-V against r²SCAN+rVV10": {"on_each_member's_sign": {"agree": 3, "disagree": 0}, "on_each_pair's_order": {"agree": 2, "disagree": 0, "too_close_to_tell": 1}, "mean_difference": -0.0767, "mean_absolute_difference_as_percent_of_the_mean_size": 4.6, "mean_absolute_difference_in_changes_between_members_as_percent_of_their_mean_size": 13.7}}}]}